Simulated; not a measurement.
{"formula": "BeS", "space_group": "R3m", "property": "a calculation that gave no result", "of": {"calculation": "the study of a defect", "settings": {"put": "Li", "on": "Be", "light": true}}, "method": {"name": "the study of a defect, for the crystal as relaxed in r²SCAN", "program": "VASP 6.6.1"}, "notes": ["The remaining notes are on the crystal's structure and ground state.", "The gap in r²SCAN is typically 20 to 30% too narrow, by our tests."], "structure": {"cell": {"a": 3.442, "c": 168.76}, "sites": [["Be", "3a", 0, 0, 0], ["Be", "3a", 0, 0, 0.0334], ["Be", "3a", 0, 0, 0.0668], ["Be", "3a", 0, 0, 0.1168], ["Be", "3a", 0, 0, 0.1668], ["Be", "3a", 0, 0, 0.2167], ["Be", "3a", 0, 0, 0.2667], ["Be", "3a", 0, 0, 0.3167], ["Be", "3a", 0, 0, 0.3834], ["Be", "3a", 0, 0, 0.4335], ["Be", "3a", 0, 0, 0.4834], ["Be", "3a", 0, 0, 0.5334], ["Be", "3a", 0, 0, 0.5834], ["Be", "3a", 0, 0, 0.6334], ["Be", "3a", 0, 0, 0.6834], ["Be", "3a", 0, 0, 0.7501], ["Be", "3a", 0, 0, 0.8001], ["Be", "3a", 0, 0, 0.8501], ["Be", "3a", 0, 0, 0.9001], ["Be", "3a", 0, 0, 0.95], ["S", "3a", 0, 0, 0.0125], ["S", "3a", 0, 0, 0.0459], ["S", "3a", 0, 0, 0.0793], ["S", "3a", 0, 0, 0.1293], ["S", "3a", 0, 0, 0.1793], ["S", "3a", 0, 0, 0.2292], ["S", "3a", 0, 0, 0.2792], ["S", "3a", 0, 0, 0.3292], ["S", "3a", 0, 0, 0.396], ["S", "3a", 0, 0, 0.446], ["S", "3a", 0, 0, 0.4959], ["S", "3a", 0, 0, 0.5459], ["S", "3a", 0, 0, 0.5959], ["S", "3a", 0, 0, 0.6458], ["S", "3a", 0, 0, 0.6959], ["S", "3a", 0, 0, 0.7626], ["S", "3a", 0, 0, 0.8126], ["S", "3a", 0, 0, 0.8626], ["S", "3a", 0, 0, 0.9126], ["S", "3a", 0, 0, 0.9625]], "relaxed_in": "r²SCAN", "starting_structure": "a guess, made by putting other elements into another crystal's structure, and relaxing or resizing it with learned potentials"}, "ground_state": {"method": "r²SCAN", "program": "our DFT code", "energy_above_hull_meV_per_atom": 0, "magnetic_order": "none"}, "notes_on_the_results": {"notes": ["It was stopped before it finished."]}, "run_times": {"this_calculation": ["Our DFT code, r²SCAN single point (40 atoms, 49 k-points): 8 s on 16 vCPUs (Intel Xeon).", "Our DFT code, r²SCAN DFPT Γ-point phonons, permittivity and Born charges with their ground state (40 atoms, 49 k-points, 240-point k-mesh for the field's response in a reduced basis): 77 min on 16 vCPUs (Intel Xeon).", "Our DFT code, HSE06 single point with band energies (40 atoms, 49 k-points, bands at 1 k-point): 2.0 min on 32 vCPUs (Intel Xeon).", "Our DFT code, r²SCAN single point with band energies (40 atoms, 100 k-points, bands at 4 k-points): 27 s on 16 vCPUs (Intel Xeon).", "pydefect, finite-size charge corrections, 12 runs: 10 to 26 s each on 4 vCPUs, summing to 3.2 min."]}}